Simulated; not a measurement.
{"film": "amorphous SnO₂", "defect": "one H in an oxygen vacancy", "series": "Single H atoms in oxygen vacancies in amorphous SnO₂, from site to site", "method": "Plane-wave PAW DFT in our DFT code, at the one k-point (¼, ¼, ¼) and at the film's own fixed lattice. r²SCAN found the structures, with the middle of a smooth cutoff at 330 eV in the searches and then at 540 eV. HSE06, DD-PBE0 and HISS are single points at those structures, at 510 eV. DD-PBE0 has 1/ε∞ = 0.259 of exact exchange, by the film's calculated ε∞, and HISS is a double range-separated hybrid. An even number of electrons was relaxed without spin, and then tested for a lower magnetic state in r²SCAN, but in the hybrids only at saddles with a narrow gap. \"HSE06, relaxed\" is no single point, but has each structure converged again in HSE06. At each charge DFT relaxed starting structures about the site, and for a full shell that stayed there a learned potential proposed more. The lowest form at the site was taken, which needn't be the lowest in the cell. Where hops were searched, it then settled, step by step, into any lower minimum that it reaches with its electrons kept, either over less than 0.2 eV or, if that minimum is no hop away, by a way no higher than its lowest hop. Values are for the settled form unless they say otherwise. Only forms with the H on metal were searched, and a hydroxyl beside trapped electrons may lie lower, as one did by 1.1 eV in r²SCAN in a cell of amorphous SnO₂. Further electrons count as the defect's if a metal within 4.2 Å of the H has a good share of them, so their trap may be a new bond beside it. Some starts at −1 moved metals, an O or the H by 1 to 3 Å to make room for one, and how fast such a form arises is unknown. The learned potential followed up only the first round of those starts, and only where that gave a new or lower form. A hop moves an O or H by over 1.5 Å to another site, or changes what an H is bonded to. It keeps any trapped electrons at every minimum and saddle on its way, and in r²SCAN has a barrier back of at least 0.15 eV. Its barrier is r²SCAN's highest saddle over the start, with no zero-point energy or correction for images. Where it has several, those within 0.1 eV of that one were tested too, and some lower ones, as where its prefactor is large. Its rate adds the waiting time over any of them that lengthens the wait by a quarter or more in some method. An untested one may still be the slowest. A rate is along that one way, and counts no time in any minimum but the start. A hop's end may fall further. A single hop may be undone, so these aren't the activation energies of diffusion. Climbing-image nudged elastic bands (NEBs) ran towards the likeliest neighbouring minima. A saddle was sought at each hump, and any that converged was relaxed down both sides, until saddles, or NEBs with no hump, joined the two ends, or a few rounds had run. The lowest hops found are given, with each sort of end in turn. Rates are from harmonic transition-state theory with quantum modes and no thermal expansion, times Skodje and Truhlar's tunnelling factor for a parabolic barrier. A prefactor is one saddle's rate divided by exp(−barrier/kT), so it includes the zero-point energy, which the barrier leaves out. Every method's rate has r²SCAN's prefactor, in which any other mode within 15 cm⁻¹ of zero counts as 15. The modes are the whole cell's, at the lower cutoff. Structures and charges are r²SCAN's. A metal counts as bonded to O and to H within 2.6 and 2.35 Å for Sn. A bond to O is broken or made if it passes that by 0.15 Å on both sides. Coordinates are in Å from the O, the vacant site, the H or the middle of two H.", "film's_making": "The film is modelled by 6 cubic and periodic cells of 156 atoms, with no surface and no hydrogen of their own. They're fully oxidised (Sn at +4), so no cation dopes them, and they have no carriers. A learned potential cooled each from a melt, at 30 K/ps from 1,900 to 700 K, at no pressure. r²SCAN relaxed the cells to zero pressure, though a cube keeps a shear stress, mostly of 1 to 2 GPa, and aged them: it put a vacancy (neutral, and +2) or a proton at each O, or a hydride beside each metal atom, relaxed, undid that and relaxed again, and kept forms that were over 0.04 eV lower with no O–O or metal–metal bond. A wider search can still find lower ones. A sputtered or ALD film isn't made so, and its structure may differ.", "known_errors": "A random sample of defects was repeated, across some tens of amorphous oxides of In or Sn with various other cations. At the same structures, 55 r²SCAN barriers differed in VASP by 0.04 eV (root mean square; 5% of their mean). Against the RPA at the same structures, 227 barriers differed by 14% of their mean in r²SCAN, 8% in HSE06, 7% in DD-PBE0 and 18% in HISS (root mean squares). On average r²SCAN's were 7% lower, and HISS's 7% higher. The following tests are of the same methods in amorphous In–Ga–Zn oxides, and not in this film. At 34 sites r²SCAN's search was repeated with twice the effort and another seed. Of their 50 lowest barriers, 37 stayed within 0.05 eV. The rest moved by a median of 24%, and three several-fold, mostly as the defect began in another form. At the full cutoff and with opposite finite differences, 12 hops' r²SCAN prefactors moved by 0.08 of a decade (root mean square; 20%), but the harmonic approximation itself wasn't tested. Converged again in cells eight times as large, in r²SCAN at the lower cutoff, 61 barriers moved by 0.10 eV (root mean square; 12% of their mean), and most where the defect rearranges the film widely. Nine more had saddles whose filled level lay over r²SCAN's conduction edge or within 0.3 eV of it, and at least four of those ionised. Even with their electrons kept at the defect, the nine fell by 25% on average (17% in HSE06 at those structures), and two by over 75%.", "lab_check": "Nothing that this method gives for defects in this film has been checked against measurements. Against six measured amorphous oxides with Sn or Mg, HSE06's gaps were on average 31% too narrow, and HISS's and DD-PBE0's 12 and 15% off (root mean squares). What follows is of the same method in oxides of In, Ga and Zn alone. We found no measured barrier or rate that is known to be this defect's, so these values are unchecked. Models of films' anneals and transistors' drift that were built on like calculations have missed their tests against measurements.", "cell": {"atoms": "Sn52 O104", "side_Å": 12.57, "film's_density_g/cm³": 6.41}, "site": "cell 5, site 112 (Sn3), an O that was chosen at random, apart from its cell's others", "charges": [{"charge": "+1", "start": {"vacant_O_site_in_the_perfect_film": {"its_metals_(and_how_many_O_each_has)": "Sn at 1.97 Å (5 O), Sn at 2.07 Å (6 O), Sn at 2.09 Å (5 O)", "Bader_charge_e": -1.27, "electron's_potential_energy_over_the_mean_at_O_eV": -0.75}, "hydrogen_is": "H on metal", "hydrogen": [{"nearest_O_Å": 2.357, "its_metals": "Sn at 1.73 Å (5 O), Sn at 1.92 Å (5 O)", "Bader_charge_e": -0.39}]}, "search": "36 relaxations at neighbouring places, 32 NEBs and 33 saddles", "hops": [{"hop": "from H on metal to a hydroxyl", "saddles_on_the_way": 1, "H_moves_Å": [2.98], "film's_change": {"furthest_move": "Sn by 0.70 Å", "move_over_0.5_Å": "1 Sn and 1 O", "bonds_made": "2 Sn–O"}, "saddle": {"its_unstable_mode_moves_most": "H", "hydrogen": [{"nearest_O_Å": 1.576, "its_metals": "Sn at 1.76 Å (4 O)", "Bader_charge_e": -0.02}], "atoms_within_3.5_Å_of_the_moving_H_xyz": "H 0.00 0.00 0.00; O -1.43 0.65 -0.10; Sn 1.47 -0.95 0.16; O 0.97 2.35 0.41; Sn -1.31 0.82 -2.09; O -0.59 -2.53 -0.78; O -1.59 -1.44 1.82; O 1.16 0.17 2.57; O 2.83 0.32 -1.24; Sn -2.86 0.06 1.20; O 1.17 -2.41 1.67; O -0.54 2.59 -1.80; O 0.16 0.04 -3.25; O 1.98 -2.36 -1.17; Sn 0.03 -1.35 3.05; Sn -0.18 2.74 1.93; O 3.28 -0.56 1.03", "imaginary_wavenumber_cm⁻¹": 260}, "end": {"hydrogen_is": "a hydroxyl", "hydrogen": [{"nearest_O_Å": 1.034, "next_O_Å": 1.53, "between_those_O_Å": 2.52, "nearest_O's_metals": "Sn at 2.04 Å (6 O), Sn at 2.06 Å (4 O)", "Bader_charge_e": 0.63}], "trapped_electrons": {"of_the_highest_filled_level": "Sn with 4 O has 17% (and gains 0.67 e), Sn with 4 O has 9% (and gains 0.38 e)", "closest_of_those_metals": "Sn–Sn at 2.94 Å, against 3.49 in the perfect film"}}, "end_over_the_start_eV": {"r²SCAN": -1.41, "HSE06": -1.62, "DD-PBE0": -1.62, "HISS": -1.71, "HSE06, relaxed": -1.57}, "barrier_eV": {"r²SCAN": 0.24, "HSE06": 0.03, "DD-PBE0": 0.02, "HSE06, relaxed": 0.06}, "barrier's_range_across_methods": {"eV": 0.37}, "zero-point_change_eV": -0.01, "rates": {"100 °C": {"prefactor_THz": 3.5, "log10_of_the_rate_per_second": {"r²SCAN": 9.3}, "H's_rate_over_D's": 1.5}, "250 °C": {"prefactor_THz": 3.1, "log10_of_the_rate_per_second": {"r²SCAN": 10.2}, "H's_rate_over_D's": 1.3}, "400 °C": {"prefactor_THz": 2.8, "log10_of_the_rate_per_second": {"r²SCAN": 10.7}, "H's_rate_over_D's": 1.2}}, "notes": ["No rate is given where the highest saddle counted, with its zero-point energy, is under 2kT, or where it would pass kT/h, as the theory then fails."]}, {"hop": "from H on metal to a hydroxyl", "saddles_on_the_way": 1, "H_moves_Å": [3.34], "film's_change": {"furthest_move": "O by 0.53 Å", "move_over_0.5_Å": "1 O"}, "saddle": {"its_unstable_mode_moves_most": "H", "hydrogen": [{"nearest_O_Å": 1.577, "its_metals": "Sn at 1.83 Å (5 O), Sn at 2.30 Å (5 O)", "Bader_charge_e": -0.08}], "atoms_within_3.5_Å_of_the_moving_H_xyz": "H 0.00 0.00 0.00; O 0.19 1.48 0.51; Sn 0.73 -1.64 0.34; O -2.20 0.05 0.61; Sn -1.83 -0.43 -1.33; O 2.16 -0.34 -1.13; O 0.32 -0.66 2.52; O -1.46 1.56 -1.54; Sn -1.19 1.77 1.94; Sn 0.44 2.76 -1.00; O 2.54 -1.30 1.15; O -0.57 -0.77 -2.99; Sn 1.37 -0.22 -2.87; O -1.50 -2.72 -0.78; O 1.24 1.78 -2.58; O 1.11 -3.07 -1.04", "imaginary_wavenumber_cm⁻¹": 884}, "end": {"hydrogen_is": "a hydroxyl", "hydrogen": [{"nearest_O_Å": 1.021, "next_O_Å": 1.52, "between_those_O_Å": 2.54, "nearest_O's_metals": "Sn at 2.03 Å (5 O), Sn at 2.16 Å (6 O)", "Bader_charge_e": 0.64}], "trapped_electrons": {"of_the_highest_filled_level": "Sn with 5 O has 15% (and gains 0.64 e), Sn with 4 O has 10% (and gains 0.47 e)", "closest_of_those_metals": "Sn–Sn at 2.95 Å, against 3.49 in the perfect film"}}, "end_over_the_start_eV": {"r²SCAN": -2.04, "HSE06": -2.23, "DD-PBE0": -2.23, "HISS": -2.27, "HSE06, relaxed": -2.19}, "barrier_eV": {"r²SCAN": 0.29, "HSE06": 0.33, "DD-PBE0": 0.34, "HISS": 0.49, "HSE06, relaxed": 0.35}, "barrier's_range_across_methods": {"eV": 0.2, "percent_of_their_mean": 56}, "zero-point_change_eV": -0.09, "rates": {"100 °C": {"prefactor_THz": 220.0, "log10_of_the_rate_per_second": {"r²SCAN": 10.4, "HSE06": 9.9, "DD-PBE0": 9.7, "HISS": 7.7, "HSE06, relaxed": 9.6}, "range_in_decades": 2.7, "H's_rate_over_D's": 2.6}, "250 °C": {"prefactor_THz": 100.0, "log10_of_the_rate_per_second": {"r²SCAN": 11.2, "HSE06": 10.8, "DD-PBE0": 10.7, "HISS": 9.3, "HSE06, relaxed": 10.6}, "range_in_decades": 1.9, "H's_rate_over_D's": 1.9}, "400 °C": {"prefactor_THz": 74.0, "log10_of_the_rate_per_second": {"r²SCAN": 11.7, "HSE06": 11.4, "DD-PBE0": 11.3, "HISS": 10.2, "HSE06, relaxed": 11.2}, "range_in_decades": 1.5, "H's_rate_over_D's": 1.7}}}, {"hop": "from H on metal to a hydroxyl", "saddles_on_the_way": 1, "H_moves_Å": [3.37], "film's_change": {"furthest_move": "O by 0.95 Å", "move_over_0.5_Å": "1 O and 1 Sn", "bonds_made": "1 Sn–O"}, "saddle": {"its_unstable_mode_moves_most": "H", "hydrogen": [{"nearest_O_Å": 1.611, "its_metals": "Sn at 1.91 Å (5 O), Sn at 1.98 Å (4 O)", "Bader_charge_e": -0.19}], "atoms_within_3.5_Å_of_the_moving_H_xyz": "H 0.00 0.00 0.00; O -0.65 -1.47 -0.15; Sn 1.69 0.16 0.88; Sn -0.87 1.55 -0.86; O 2.04 -1.32 -0.47; O -1.25 2.00 1.11; O 0.34 1.11 -2.55; Sn 0.37 -2.30 -1.72; O -1.55 -0.47 2.46; O 1.30 -1.40 2.28; Sn -2.22 -1.90 1.07; O 2.89 1.37 -0.54; O -2.46 1.01 -1.89; O 1.24 1.13 2.84; O -3.31 -0.24 0.56", "imaginary_wavenumber_cm⁻¹": 934}, "end": {"hydrogen_is": "a hydroxyl", "hydrogen": [{"nearest_O_Å": 0.981, "next_O_Å": 1.94, "between_those_O_Å": 2.84, "nearest_O's_metals": "Sn at 2.13 Å (6 O), Sn at 2.15 Å (6 O)", "Bader_charge_e": 0.61}], "trapped_electrons": {"in_a_bond_or_lone_pair_whose_level_is_mixed_with_r²SCAN's_highest_valence_state,_or_lies_under_it": "Sn with 5 O (and gains 0.62 e), Sn with 4 O (and gains 0.52 e)", "closest_of_those_metals": "Sn–Sn at 2.98 Å, against 3.49 in the perfect film"}}, "end_over_the_start_eV": {"r²SCAN": -1.7, "HSE06": -1.86, "DD-PBE0": -1.86, "HISS": -1.9, "HSE06, relaxed": -1.8}, "barrier_eV": {"r²SCAN": 0.42, "HSE06": 0.42, "DD-PBE0": 0.44, "HISS": 0.51, "HSE06, relaxed": 0.48}, "barrier's_range_across_methods": {"eV": 0.08, "percent_of_their_mean": 19}, "zero-point_change_eV": -0.06, "rates": {"100 °C": {"prefactor_THz": 14.0, "log10_of_the_rate_per_second": {"r²SCAN": 7.5, "HSE06": 7.4, "DD-PBE0": 7.3, "HISS": 6.3, "HSE06, relaxed": 6.6}, "range_in_decades": 1.1, "H's_rate_over_D's": 2.9}, "250 °C": {"prefactor_THz": 6.9, "log10_of_the_rate_per_second": {"r²SCAN": 8.8, "HSE06": 8.8, "DD-PBE0": 8.6, "HISS": 8.0, "HSE06, relaxed": 8.2}, "range_in_decades": 0.8, "H's_rate_over_D's": 2.1}, "400 °C": {"prefactor_THz": 5.0, "log10_of_the_rate_per_second": {"r²SCAN": 9.5, "HSE06": 9.5, "DD-PBE0": 9.4, "HISS": 8.9, "HSE06, relaxed": 9.1}, "range_in_decades": 0.6, "H's_rate_over_D's": 1.8}}}]}], "note_on_the_runs": "A run of rough relaxations has up to four, with the time of all and the steps of the longest.", "run_times": ["rough r²SCAN relaxations of a search, in our DFT code, 9 runs (156 atoms): 596 to 1,549 s each on 4 vCPUs (AMD EPYC, Intel Xeon).", "rough r²SCAN bands, with their saddles and descents, in our DFT code, 32 runs (156 atoms): 249 to 7,515 s each on 4 vCPUs (AMD EPYC, Intel Xeon).", "r²SCAN saddle search and single point, in our DFT code, 3 runs (156 atoms): 213 to 718 s each on 8 vCPUs (AMD EPYC, Intel Xeon).", "single points in HSE06, DD-PBE0, HISS, with the search for lower states, in our DFT code, 6 runs (156 atoms): 42 to 56 s each on one H100.", "HSE06 saddle search and single point, in our DFT code, 3 runs (156 atoms): 28 to 36 s each on one H100.", "r²SCAN relaxation and single point, in our DFT code, 3 runs (156 atoms): 306 to 516 s each on 8 vCPUs (Intel Xeon).", "HSE06 relaxation and single point, in our DFT code, 3 runs (156 atoms): 23 to 24 s each on one H100.", "the whole cell's rough r²SCAN force constants, by finite differences, in our DFT code, 4 runs (156 atoms): 155 to 180 s each on one H100."]}